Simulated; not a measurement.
{"formula": "AgS", "space_group": "P6_3/mmc", "property": "plasma frequency and Fermi velocity", "method": {"name": "r²SCAN", "program": "The DFT code and BoltzTraP2 26.3.1", "known_error": "In our tests on 28 metals, its plasma frequencies missed the measured ones by 13% in the median and were mostly too high, most of all in the magnets Fe and FeSn, at 1.7 and 2.6 times the measured."}, "notes": ["BoltzTraP2 interpolated the bands from 208 irreducible k-points. The sums over the Fermi surface are at 300 K, without spin–orbit coupling. The plasma frequency is Drude's, unscreened. All electrons are taken to have one mean free path λ, which isn't calculated. Correlations that make electrons heavier are left out."], "structure": {"cell": {"a": 4.169, "c": 17.628}, "sites": [["Ag", "2c", "1/3", "2/3", 0.25], ["Ag", "4f", "1/3", "2/3", 0.6041], ["S", "2d", "1/3", "2/3", 0.75], ["S", "4e", 0, 0, 0.0585]], "relaxed_in": "r²SCAN", "starting_structure": "a guess, made by putting other elements into another crystal's structure, and relaxing or resizing it with learned potentials"}, "values": {"plasma_frequency_eV": 3.11, "rms_fermi_velocity_1e5_m_per_s": 5.18, "resistivity_times_mean_free_path_1e-16_ohm_m2": 26.7, "lowest_plasma_frequency_eV": 1.04, "highest_plasma_frequency_eV": 3.74, "resistivity_times_mean_free_path_along_best_axis_1e-16_ohm_m2": 18.6, "resistivity_times_mean_free_path_along_worst_axis_1e-16_ohm_m2": 213}, "ground_state": {"method": "r²SCAN", "program": "dft", "energy_above_hull_meV_per_atom": 40, "magnetic_order": "none"}, "notes_on_the_results": {"notes": ["The plasma frequency is 3.74 eV in the ab plane and 1.04 along c, with a root mean square of 3.11. On their own k-mesh, these sums have 0.31 states per eV and atom at the Fermi level.", "The resistivity times λ is 18.6 × 10⁻¹⁶ Ω m² in the ab plane and 213 along c, with a harmonic mean of 26.7."]}, "run_times": {"this_property": ["r²SCAN single point with band energies (12 atoms, 300 k-points, bands at 32 k-points): 29 s on 4 vCPUs (Intel Xeon).", "r²SCAN single point with band energies, 4 runs (12 atoms, 300 k-points): from 13 s (bands at 90 k-points) to 36 s (bands at 320 k-points) on 16 vCPUs (Intel Xeon), summing to 1.7 min.", "BoltzTraP2, band interpolation and Boltzmann transport, 3 runs (12 atoms, 8 bands): from 4 s (32 irreducible k-points) to 5 s (208 irreducible k-points) on 4 vCPUs (AMD EPYC), summing to 14 s.", "Together these used 30 vCPU-minutes."]}}